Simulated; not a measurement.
{"material": "P2₁/m HfSe₃(001) on P-4m2 CdZnTe₂(100) [zincblende (110)]", "family": "junctions of semiconductors and insulators", "design": {"substrate": "CdZnTe2", "film": "HfSe3", "fit": 1}, "method": "One abrupt interface between two stoichiometric slabs in vacuum, at 0 K, with the film strained to the substrate. Indices are on the axes of each space group's standard setting. Each crystal was relaxed beforehand in r²SCAN+rVV10 in VASP. The learned potential PET-MAD ranked its faces and endings, and with D3 chose the arrangement, and but for magnetic metals and some other magnets set the film's thinning and inner displacements and each slab's far face, which DFT holds as they are. r²SCAN+rVV10 in our DFT code (PAW, 480 eV, dipole correction) relaxed up to 6 Å on each side of the interface, and the same atoms of each slab alone, for up to three pairs of endings. The values are those of the pair with the highest work of separation less the cost of its two cuts, which is the potential's less what the bare slabs gain in DFT. Band edges are those of the unstrained bulk crystals in HSE06, plus any spin–orbit shift from r²SCAN in VASP, lined up by the atoms' potentials in each slab's middle, and followed to the interface along any field there.", "check_against_measurements": {"summary": "The valence offsets were compared with published measurements on 103 pairs, whatever face was measured, and the conduction offsets on 40, many of them derived from measured gaps. They were 0.91 and 0.93 eV off (root mean square). Half of the valence offsets were within 0.38 eV, but 19 missed by over 1 eV, and the worst by 3.9 eV. Sorted afterwards, those with a face that is said to be made neutral by a partly filled plane, or with a warning of a field, did no better than predicting no change, and those with a gap of over 6 eV were about 1.2 eV off. The work and the dipole are unchecked. About a fifth of the library was added after this comparison: most of its magnets, ordered alloys and semimetals, every crystal of over 24 atoms, and those with Pr, Nd or a noble gas.", "properties": {"valence offset": {"bar": "missed, with a mean error in a change of 0.92 eV, against a bar of 0.35 and 1.76 for predicting no change", "least_change_taken_as_resolved": "0.95 eV"}, "conduction offset": {"bar": "missed, with a mean error in a change of 0.70 eV, against a bar of 0.35 and 1.42 for predicting no change", "least_change_taken_as_resolved": "0.95 eV"}}}, "warnings": ["Under this face, CdZnTe₂'s ordered cell has planes with unlike shares of Cd and Zn, where a random alloy's are alike. So its bare levels and the values belong to this ordering and ending, and needn't be the alloy's.", "CdZnTe₂ is a small ordered cell, which stands for a crystal whose mixed atoms are usually disordered. Its gap and band edges may differ from a random one's by a few tenths of an eV.", "Nothing tests how far the two crystals would react in time, or whether this interface could be grown. Other faces, endings or oxygen contents can give very different values."], "caution": "Some of these results are doubtful; see the notes after them.", "substrate": {"formula": "CdZnTe2", "space_group": "P-4m2", "lattice_lengths_A": [4.431, 4.431, 6.381], "face": "(100)", "cells_in_the_ending": 1, "outer_planes_before_relaxing": "CdTe, ZnTe at 2.2 Å", "on_the_relaxed_bare_face": "each element's outermost atom lies at a depth of 0.0 Å for Te, 0.7 Å for Cd and 2.3 Å for Zn", "hse06_gap_eV": 1.53, "r2scan_rvv10_gap_without_spin_orbit_coupling_eV": 1.36, "spin_orbit_coupling_included": true, "bare_ionisation_energy_eV": 5.32, "bare_electron_affinity_eV": 3.79}, "film": {"formula": "HfSe3", "space_group": "P2_1/m", "lattice_lengths_A": [5.377, 3.723, 9.495], "face": "(001)", "cells_in_the_ending": 1, "outer_planes_before_relaxing": "Se₂, Hf at 1.6 Å, Se at 2.6 Å", "on_the_relaxed_bare_face": "each element's outermost atom lies at a depth of 0.0 Å for Se and 1.7 Å for Hf", "note": "The lattice lengths are the unstrained crystal's, and the bare levels the strained film's.", "hse06_gap_eV": 0.83, "r2scan_rvv10_gap_without_spin_orbit_coupling_eV": 0.45, "spin_orbit_coupling_included": true, "bare_ionisation_energy_eV": 5.48, "bare_electron_affinity_eV": 4.65}, "fit": "3 cells of HfSe₃(001) on 2 of CdZnTe₂(100), with [1-10] along [001], in 56.5 Å² and 112 atoms; the film is strained by −1.9% and −4.1% in the plane and +2.0% along its normal", "values": {"valence_offset_eV": -0.24, "conduction_offset_eV": -0.94, "work_of_separation_J_per_m2": 0.24, "shortest_distance_across_A": 3.78, "interface_dipole_eV": -0.08, "alignment": "staggered (type II), with the lower conduction edge in HfSe₃ and the higher valence edge in CdZnTe₂"}, "standard_errors": {}, "definitions": {"valence_offset_eV": "The film's valence edge less the substrate's.", "conduction_offset_eV": "The film's conduction edge less the substrate's.", "work_of_separation_J_per_m2": "The energy to part the interface into two relaxed slabs, with the film still strained.", "shortest_distance_across_A": "The shortest distance between an atom of the substrate and one of the film.", "interface_dipole_eV": "How far joining raises the film's levels against the substrate's, from where a common vacuum level puts them."}, "search": ["the learned potential PET-MAD, with D3's dispersion, relaxed 32 placings of 2 pairs of endings, and has a work of separation of 0.26 J/m² for this one", "CdZnTe₂ ends, before relaxing and in one cell of its face, in CdTe, ZnTe at 2.2 Å", "HfSe₃ ends, before relaxing and in one cell of its face, in Se₂, Hf at 1.6 Å, Se at 2.6 Å", "CdZnTe₂'s indices are on its ordered cell's axes, and its (100) is the (110) face of its parent zincblende"], "other_endings": ["in the same DFT with CdZnTe₂ ending in ZnTe, CdTe at 2.2 Å, which ranks 0.02 J/m² behind: valence offset −0.08 eV, conduction offset −0.78 eV, dipole −0.02 eV and work of separation 0.22 J/m², with a bare ionisation energy of 5.42 eV for CdZnTe₂ and Se–Te nearest across (its joined cell's furthest atom, of Zn, moved 0.72 Å; less sure, for next to no gap in the joined cell and states deep in a bare slab's gap)"], "bonding": "shortest distance across 3.78 Å (Se–Te, the film's atom first); contacts within 1.17 times their covalent radii and 0.7 Å of both atoms' shortest: none", "structure": {"cell_A": [[0.0, 6.381, 0.0], [-8.861, 0.0, 0.0], [0.0, 0.0, 64.0]], "symbols": "Zn Te Cd Te Zn Te Cd Te Zn Te Cd Te Zn Te Cd Te Zn Te Cd Te Zn Te Cd Te Zn Te Cd Te Zn Te Cd Te Zn Te Cd Te Zn Te Cd Te Se Se Hf Se Se Hf Se Se Se Se Hf Se Se Hf Se Se Se Se Hf Se Se Hf Se Se Se Se Hf Se Se Hf Se Se Se Se Hf Se Se Hf Se Se Se Se Hf Se Se Hf Se Se Se Se Hf Se Se Hf Se Se Se Se Hf Se Se Hf Se Se Se Se Hf Se Se Hf Se Se", "substrate_atoms": 40, "positions_from_the_learned_potential_A": [[-2.22, 2.78, 8.29], [-4.43, 1.64, 7.5], [-4.43, 0.09, 9.85], [-2.22, 4.72, 10.02], [-2.22, 3.19, 12.17], [-4.43, 1.73, 12.17], [-4.43, 0.0, 14.39], [-2.22, 4.65, 14.39], [-2.22, 3.19, 16.6], [-4.43, 1.73, 16.6], [-4.43, 0.0, 18.82], [-2.22, 4.65, 18.82], [-2.22, 3.19, 21.03], [-4.43, 1.73, 21.03], [-4.42, 6.38, 23.24], [-2.21, 4.65, 23.24], [-2.21, 3.22, 25.5], [-4.42, 1.74, 25.46], [-4.42, 5.98, 27.2], [-2.21, 4.47, 27.78], [-6.65, 2.78, 8.29], [-0.0, 1.64, 7.5], [-8.86, 0.09, 9.85], [-6.65, 4.72, 10.02], [-6.65, 3.19, 12.17], [0.0, 1.73, 12.17], [0.0, 0.0, 14.39], [-6.65, 4.65, 14.39], [-6.65, 3.19, 16.6], [0.0, 1.73, 16.6], [0.0, 0.0, 18.82], [-6.65, 4.65, 18.82], [-6.65, 3.19, 21.03], [0.0, 1.73, 21.03], [-8.85, 6.38, 23.24], [-6.64, 4.65, 23.24], [-6.64, 3.22, 25.49], [-8.86, 1.74, 25.45], [-0.01, 5.99, 27.19], [-6.65, 4.49, 27.75], [-4.57, 1.2, 56.5], [-6.16, 5.28, 56.44], [-8.33, 5.35, 54.85], [-6.85, 1.1, 53.8], [-6.85, 4.29, 52.84], [-5.37, 0.04, 51.81], [-7.49, 0.08, 50.18], [-6.22, 2.1, 50.15], [-6.82, 4.27, 46.88], [-5.52, 6.27, 46.85], [-7.65, 6.33, 45.23], [-6.17, 2.07, 44.2], [-6.17, 5.26, 43.23], [-4.69, 1.01, 42.2], [-6.81, 1.06, 40.58], [-8.5, 5.2, 40.55], [-6.14, 5.24, 37.27], [-4.84, 0.87, 37.25], [-6.97, 0.92, 35.63], [-8.45, 5.18, 34.59], [-5.49, 6.24, 33.62], [-6.96, 4.11, 32.59], [-6.17, 2.08, 30.94], [-7.77, 6.17, 30.97], [-7.52, 3.33, 56.5], [-0.25, 1.02, 56.44], [-2.42, 1.1, 54.85], [-0.94, 3.23, 53.8], [-0.94, 0.03, 52.84], [-8.32, 2.16, 51.81], [-1.58, 2.21, 50.18], [-0.31, 4.22, 50.15], [-0.91, 0.02, 46.88], [-8.47, 2.02, 46.85], [-1.74, 2.07, 45.23], [-0.26, 4.2, 44.2], [-0.26, 1.01, 43.23], [-7.65, 3.14, 42.2], [-0.9, 3.19, 40.58], [-2.59, 0.94, 40.55], [-0.23, 0.99, 37.27], [-7.8, 2.99, 37.25], [-1.06, 3.05, 35.63], [-2.54, 0.92, 34.59], [-8.44, 1.99, 33.62], [-1.07, 6.24, 32.59], [-0.27, 4.19, 31.0], [-1.84, 1.91, 30.97], [-1.61, 5.45, 56.5], [-3.2, 3.15, 56.44], [-5.37, 3.23, 54.85], [-3.89, 5.35, 53.8], [-3.9, 2.16, 52.84], [-2.41, 4.29, 51.81], [-4.53, 4.34, 50.18], [-3.26, 6.35, 50.15], [-3.86, 2.14, 46.88], [-2.57, 4.15, 46.85], [-4.69, 4.2, 45.23], [-3.21, 6.33, 44.2], [-3.22, 3.14, 43.23], [-1.74, 5.26, 42.2], [-3.86, 5.31, 40.58], [-5.54, 3.07, 40.55], [-3.19, 3.12, 37.27], [-1.89, 5.12, 37.25], [-4.02, 5.17, 35.63], [-5.49, 3.04, 34.59], [-2.54, 4.11, 33.63], [-4.01, 1.99, 32.59], [-3.24, 6.33, 30.94], [-4.79, 4.03, 31.0]], "relaxed_positions_A": [[-2.22, 2.78, 8.29], [-4.43, 1.64, 7.5], [-4.43, 0.09, 9.85], [-2.22, 4.72, 10.02], [-2.22, 3.19, 12.17], [-4.43, 1.73, 12.17], [-4.43, 0.0, 14.39], [-2.22, 4.65, 14.39], [-2.22, 3.19, 16.6], [-4.43, 1.73, 16.6], [-4.43, 0.0, 18.82], [-2.22, 4.65, 18.82], [-2.22, 3.19, 21.03], [-4.43, 1.73, 21.03], [-4.42, 6.38, 23.24], [-2.21, 4.65, 23.25], [-2.21, 3.23, 25.5], [-4.42, 1.74, 25.46], [-4.43, 5.98, 27.17], [-2.22, 4.47, 27.79], [-6.65, 2.78, 8.29], [-0.0, 1.64, 7.5], [-8.86, 0.09, 9.85], [-6.65, 4.72, 10.02], [-6.65, 3.19, 12.17], [0.0, 1.73, 12.17], [0.0, 0.0, 14.39], [-6.65, 4.65, 14.39], [-6.65, 3.19, 16.6], [0.0, 1.73, 16.6], [0.0, 0.0, 18.82], [-6.65, 4.65, 18.82], [-6.65, 3.19, 21.03], [0.0, 1.73, 21.03], [-8.86, 6.38, 23.24], [-6.64, 4.66, 23.24], [-6.64, 3.23, 25.48], [-8.86, 1.75, 25.45], [-0.02, 5.98, 27.16], [-6.65, 4.49, 27.75], [-4.56, 1.2, 56.51], [-6.15, 5.28, 56.45], [-8.32, 5.36, 54.86], [-6.84, 1.1, 53.82], [-6.85, 4.29, 52.85], [-5.36, 0.04, 51.82], [-7.48, 0.09, 50.2], [-6.21, 2.1, 50.17], [-6.81, 4.27, 46.89], [-5.52, 6.28, 46.87], [-7.64, 6.33, 45.25], [-6.16, 2.07, 44.22], [-6.17, 5.26, 43.25], [-4.69, 1.01, 42.22], [-6.81, 1.06, 40.59], [-8.49, 5.2, 40.56], [-6.14, 5.25, 37.29], [-4.84, 0.87, 37.26], [-6.97, 0.92, 35.64], [-8.45, 5.18, 34.62], [-5.49, 6.24, 33.64], [-6.96, 4.11, 32.62], [-6.18, 2.11, 30.95], [-7.76, 6.13, 30.98], [-7.52, 3.33, 56.51], [-0.25, 1.03, 56.45], [-2.42, 1.1, 54.86], [-0.93, 3.23, 53.82], [-0.94, 0.04, 52.85], [-8.32, 2.16, 51.82], [-1.58, 2.21, 50.2], [-0.31, 4.22, 50.17], [-0.91, 0.02, 46.89], [-8.47, 2.02, 46.87], [-1.74, 2.07, 45.25], [-0.26, 4.2, 44.22], [-0.26, 1.01, 43.25], [-7.64, 3.14, 42.22], [-0.9, 3.19, 40.59], [-2.58, 0.94, 40.56], [-0.23, 0.99, 37.29], [-7.79, 3.0, 37.26], [-1.06, 3.05, 35.64], [-2.54, 0.92, 34.62], [-8.44, 1.98, 33.64], [-1.07, 6.24, 32.61], [-0.27, 4.22, 31.02], [-1.83, 1.87, 30.96], [-1.61, 5.45, 56.51], [-3.2, 3.15, 56.45], [-5.37, 3.23, 54.86], [-3.89, 5.36, 53.82], [-3.89, 2.16, 52.85], [-2.41, 4.29, 51.82], [-4.53, 4.34, 50.2], [-3.26, 6.35, 50.17], [-3.86, 2.14, 46.89], [-2.56, 4.15, 46.87], [-4.69, 4.2, 45.25], [-3.21, 6.33, 44.22], [-3.21, 3.14, 43.25], [-1.73, 5.26, 42.22], [-3.85, 5.31, 40.59], [-5.54, 3.07, 40.56], [-3.18, 3.12, 37.29], [-1.89, 5.12, 37.26], [-4.01, 5.18, 35.64], [-5.49, 3.04, 34.62], [-2.54, 4.11, 33.64], [-4.01, 1.98, 32.61], [-3.25, 6.36, 30.96], [-4.78, 4.01, 31.02]], "largest_force_eV_per_A": 0.039}, "notes_on_the_results": {"warnings": ["Alone, the slab of HfSe₃ has states deep in its gap, as a face that isn't fully reconstructed does. Its bare levels, the dipole and the work may therefore be far from a real surface's, and so may the line-up where the crystals hardly bond.", "The joined cell has next to no gap in r²SCAN, so the offsets depend on how the states there are filled."]}, "run_times": ["structure search with the learned potential PET-MAD and D3 (112 atoms): 210 s on 16 vCPUs (AMD EPYC).", "r²SCAN+rVV10 potentials and edges of a bulk crystal in our DFT code, 2 runs (4 to 8 atoms): 5 to 6 s each on 16 vCPUs (AMD EPYC).", "HSE06 band edges of a bulk crystal in our DFT code, 2 runs (4 to 8 atoms): 8 to 15 s each on 16 vCPUs (AMD EPYC).", "r²SCAN+rVV10 relaxation of a slab in our DFT code, 5 runs (40 to 112 atoms): 35 to 765 s each on 16 vCPUs (AMD EPYC, Intel Xeon).", "r²SCAN+rVV10 single point of a slab in our DFT code, 5 runs (40 to 112 atoms): 38 to 546 s each on 16 vCPUs (AMD EPYC, Intel Xeon)."]}